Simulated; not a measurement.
{"material": "P4/nmm LaCuOSe(102) on Pmc2₁ ScAlN₂(110) [wurtzite (10-10)]", "family": "junctions of semiconductors and insulators", "design": {"substrate": "ScAlN2", "film": "LaCuOSe", "fit": 1}, "method": "One abrupt interface between two stoichiometric slabs in vacuum, at 0 K, with the film strained to the substrate. Indices are on the axes of each space group's standard setting. Each crystal was relaxed beforehand in r²SCAN+rVV10 in VASP. The learned potential PET-MAD ranked its faces and endings, and with D3 chose the arrangement, and but for magnetic metals and some other magnets set the film's thinning and inner displacements and each slab's far face, which DFT holds as they are. r²SCAN+rVV10 in our DFT code (PAW, 480 eV, dipole correction) relaxed up to 6 Å on each side of the interface, and the same atoms of each slab alone, for up to three pairs of endings. The values are those of the pair with the highest work of separation less the cost of its two cuts, which is the potential's less what the bare slabs gain in DFT. Band edges are those of the unstrained bulk crystals in HSE06, plus any spin–orbit shift from r²SCAN in VASP, lined up by the atoms' potentials in each slab's middle, and followed to the interface along any field there.", "check_against_measurements": {"summary": "The valence offsets were compared with published measurements on 103 pairs, whatever face was measured, and the conduction offsets on 40, many of them derived from measured gaps. They were 0.91 and 0.93 eV off (root mean square). Half of the valence offsets were within 0.38 eV, but 19 missed by over 1 eV, and the worst by 3.9 eV. Sorted afterwards, those with a face that is said to be made neutral by a partly filled plane, or with a warning of a field, did no better than predicting no change, and those with a gap of over 6 eV were about 1.2 eV off. The work and the dipole are unchecked. About a fifth of the library was added after this comparison: most of its magnets, ordered alloys and semimetals, every crystal of over 24 atoms, and those with Pr, Nd or a noble gas.", "properties": {"valence offset": {"bar": "missed, with a mean error in a change of 0.92 eV, against a bar of 0.35 and 1.76 for predicting no change", "least_change_taken_as_resolved": "0.95 eV"}, "conduction offset": {"bar": "missed, with a mean error in a change of 0.70 eV, against a bar of 0.35 and 1.42 for predicting no change", "least_change_taken_as_resolved": "0.95 eV"}}}, "warnings": ["ScAlN₂ is a small ordered cell, which stands for a crystal whose mixed atoms are usually disordered. Its gap and band edges may differ from a random one's by a few tenths of an eV.", "Nothing tests how far the two crystals would react in time, or whether this interface could be grown. Other faces, endings or oxygen contents can give very different values."], "caution": "Some of these results are doubtful; see the notes after them.", "substrate": {"formula": "ScAlN2", "space_group": "Pmc2_1", "lattice_lengths_A": [3.322, 5.916, 4.934], "face": "(110)", "cells_in_the_ending": 1, "outer_planes_before_relaxing": "ScAlN₂, ScAlN₂ at 1.0 Å, ScAlN₂ at 3.0 Å", "on_the_relaxed_bare_face": "each element's outermost atom lies at a depth of 0.0 Å for Sc, 0.1 Å for N and 0.5 Å for Al", "hse06_gap_eV": 4.21, "r2scan_rvv10_gap_without_spin_orbit_coupling_eV": 3.37, "spin_orbit_coupling_included": false, "bare_ionisation_energy_eV": 5.17, "bare_electron_affinity_eV": 0.96}, "film": {"formula": "LaCuOSe", "space_group": "P4/nmm", "lattice_lengths_A": [4.043, 4.043, 8.748], "face": "(102)", "cells_in_the_ending": 1, "outer_planes_before_relaxing": "CuO, LaSe at 0.6 Å, LaSe at 0.9 Å, CuO at 1.5 Å", "on_the_relaxed_bare_face": "each element's outermost atom lies at a depth of 0.0 Å for O, 0.3 Å for Se, 0.5 Å for Cu and 0.6 Å for La", "note": "The lattice lengths are the unstrained crystal's, and the bare levels the strained film's.", "hse06_gap_eV": 2.62, "r2scan_rvv10_gap_without_spin_orbit_coupling_eV": 1.82, "spin_orbit_coupling_included": true, "bare_ionisation_energy_eV": 4.49, "bare_electron_affinity_eV": 1.86}, "fit": "2 cells of LaCuOSe(102) on 3 of ScAlN₂(110), with [010] along [1-11], in 100.4 Å² and 280 atoms; the film is strained by +4.2% and +0.0% in the plane and −1.6% along its normal", "values": {"valence_offset_eV": 0.94, "conduction_offset_eV": -0.65, "work_of_separation_J_per_m2": 1.37, "shortest_distance_across_A": 1.8, "interface_dipole_eV": 0.25, "alignment": "straddling (type I), with the lower conduction edge in LaCuOSe and the higher valence edge in LaCuOSe"}, "standard_errors": {}, "definitions": {"valence_offset_eV": "The film's valence edge less the substrate's.", "conduction_offset_eV": "The film's conduction edge less the substrate's.", "work_of_separation_J_per_m2": "The energy to part the interface into two relaxed slabs, with the film still strained.", "shortest_distance_across_A": "The shortest distance between an atom of the substrate and one of the film.", "interface_dipole_eV": "How far joining raises the film's levels against the substrate's, from where a common vacuum level puts them."}, "search": ["the learned potential PET-MAD, with D3's dispersion, relaxed 32 placings, and has a work of separation of 1.48 J/m² for this one", "ScAlN₂ ends, before relaxing and in one cell of its face, in ScAlN₂, ScAlN₂ at 1.0 Å, ScAlN₂ at 3.0 Å", "LaCuOSe ends, before relaxing and in one cell of its face, in CuO, LaSe at 0.6 Å, LaSe at 0.9 Å, CuO at 1.5 Å", "ScAlN₂'s indices are on its ordered cell's axes, and its (110) is the (10-10) face of its parent wurtzite"], "other_endings": [], "bonding": "shortest distance across 1.80 Å (O–Al, the film's atom first); contacts within 1.17 times their covalent radii and 0.7 Å of both atoms' shortest: O–Al 1.0 per nm² at 1.80 Å, Cu–N 2.0 per nm² at 1.85–1.88 Å, O–Sc 2.0 per nm² at 2.16–2.25 Å, La–N 3.0 per nm² at 2.43–2.77 Å, Se–Sc 3.0 per nm² at 2.94–3.11 Å, La–Al 2.0 per nm² at 3.03–3.53 Å, Cu–Sc 1.0 per nm² at 3.45 Å", "structure": {"cell_A": [[4.934, 6.784, 0.0], [-9.868, 6.784, 0.0], [0.0, 0.0, 53.76]], "symbols": "N Sc Al N N Al Sc N N Sc Al N N Al Sc N N Sc Al N N Al Sc N N Sc Al N N Al Sc N N Sc Al N N Al Sc N N Sc Al N N Al Sc N N Sc Al N N Al Sc N N Sc Al N N Al Sc N N Sc Al N N Al Sc N N Sc Al N N Al Sc N N Sc Al N N Al Sc N N Sc Al N N Al Sc N N Sc Al N N Al Sc N N Sc Al N N Al Sc N N Sc Al N N Al Sc N N Sc Al N N Al Sc N N Sc Al N N Al Sc N N Sc Al N N Al Sc N N Sc Al N N Al Sc N N Sc Al N N Al Sc N N Sc Al N N Al Sc N Cu O Se La La Se Cu O Cu O Se La La Se Cu O Cu O Se La La Se Cu O Cu O Se La La Se Cu O Cu O Se La La Se Cu O Cu O Se La La Se Cu O Cu O Se La La Se Cu O Cu O Se La La Se Cu O Cu O Se La La Se Cu O Cu O Se La La Se Cu O Cu O Se La La Se Cu O Cu O Se La La Se Cu O Cu O Se La La Se Cu O Cu O Se La La Se Cu O", "substrate_atoms": 168, "positions_from_the_learned_potential_A": [[-5.37, 4.73, 7.48], [-2.42, 11.46, 7.32], [-2.27, 8.01, 7.8], [-0.53, 7.91, 7.43], [-7.93, 6.41, 8.25], [-4.9, 13.14, 8.28], [-0.01, 9.66, 8.31], [-2.77, 9.68, 8.41], [-5.26, 6.38, 10.25], [-7.41, 6.29, 10.28], [-2.37, 9.66, 10.33], [-0.5, 9.54, 10.34], [-2.96, 8.08, 11.14], [-4.86, 7.99, 11.21], [-4.94, 4.52, 11.25], [-2.78, 11.26, 11.3], [-0.31, 8.01, 13.11], [-2.47, 7.97, 13.14], [-2.38, 11.28, 13.18], [-5.43, 4.39, 13.24], [-2.96, 9.74, 14.05], [-4.84, 9.63, 14.11], [-4.94, 6.16, 14.15], [-7.71, 6.12, 14.18], [-0.31, 9.64, 16.01], [-2.47, 9.59, 16.03], [-7.31, 6.12, 16.08], [-5.43, 6.02, 16.14], [-2.96, 11.36, 16.95], [-4.84, 11.26, 17.0], [-0.0, 7.78, 17.05], [-2.77, 7.74, 17.07], [-5.24, 4.48, 18.91], [-2.47, 11.22, 18.93], [-2.38, 7.75, 18.98], [-0.5, 7.64, 19.03], [-7.9, 6.2, 19.84], [-4.84, 12.88, 19.9], [-0.0, 9.41, 19.95], [-2.77, 9.37, 19.97], [-5.23, 6.1, 21.78], [-7.38, 6.09, 21.81], [-2.37, 9.36, 21.85], [-0.49, 9.28, 21.94], [-2.98, 7.82, 22.73], [-4.86, 7.72, 22.74], [-4.95, 4.29, 22.83], [-2.76, 10.99, 22.77], [-0.44, 7.71, 24.69], [-2.61, 7.63, 24.75], [-2.43, 11.02, 24.67], [-5.49, 4.12, 24.82], [-3.1, 9.49, 25.49], [-4.89, 9.36, 25.28], [-5.3, 5.89, 25.89], [-7.64, 5.89, 25.48], [-5.37, 11.51, 7.48], [2.52, 4.68, 7.32], [-7.2, 8.01, 7.8], [-5.46, 7.91, 7.43], [1.93, 6.41, 8.25], [0.04, 6.36, 8.28], [-4.94, 9.66, 8.31], [-7.7, 9.68, 8.41], [4.61, 6.38, 10.25], [2.46, 6.29, 10.28], [-7.3, 9.66, 10.33], [-5.43, 9.54, 10.34], [-7.9, 8.08, 11.14], [0.08, 1.21, 11.21], [-4.94, 11.3, 11.25], [2.16, 4.48, 11.3], [-5.24, 8.01, 13.11], [-7.4, 7.97, 13.14], [2.56, 4.5, 13.18], [-5.43, 11.18, 13.24], [1.97, 2.95, 14.05], [0.09, 2.85, 14.11], [-4.94, 12.94, 14.15], [2.16, 6.12, 14.18], [-5.24, 9.64, 16.01], [-7.4, 9.59, 16.03], [2.56, 6.12, 16.08], [-5.43, 12.8, 16.14], [1.97, 4.58, 16.95], [0.09, 4.47, 17.0], [-4.94, 7.78, 17.05], [-7.71, 7.74, 17.07], [-5.24, 11.26, 18.91], [2.46, 4.44, 18.93], [-7.31, 7.75, 18.98], [-5.43, 7.64, 19.03], [1.97, 6.2, 19.84], [0.09, 6.1, 19.9], [-4.94, 9.41, 19.95], [-7.71, 9.37, 19.97], [-5.25, 12.94, 21.8], [2.44, 6.12, 21.82], [-7.31, 9.4, 21.82], [-5.42, 9.32, 21.94], [-7.88, 7.87, 22.69], [0.13, 0.98, 22.78], [-4.88, 11.12, 22.77], [2.11, 4.23, 22.71], [-5.29, 7.69, 24.61], [-7.45, 7.78, 24.7], [2.58, 4.33, 24.5], [-5.41, 11.06, 24.8], [-7.74, 9.68, 25.54], [0.28, 2.65, 25.64], [-4.76, 12.72, 25.86], [2.03, 5.86, 25.4], [-0.44, 4.73, 7.48], [-2.42, 4.68, 7.32], [2.67, 8.01, 7.8], [-0.53, 1.12, 7.43], [-3.0, 6.41, 8.25], [-4.9, 6.36, 8.28], [-0.01, 2.88, 8.31], [-2.77, 2.9, 8.41], [-0.33, 6.38, 10.25], [-2.48, 6.29, 10.28], [-2.37, 2.87, 10.33], [-0.5, 2.75, 10.34], [1.97, 8.08, 11.14], [0.08, 7.99, 11.21], [-0.01, 4.52, 11.25], [-2.78, 4.48, 11.3], [-0.31, 1.23, 13.11], [2.46, 7.97, 13.14], [-2.38, 4.5, 13.18], [-0.5, 4.39, 13.24], [-2.96, 2.95, 14.05], [0.09, 9.63, 14.11], [-0.0, 6.16, 14.15], [-2.77, 6.12, 14.18], [-0.31, 2.85, 16.01], [-2.47, 2.81, 16.03], [-2.38, 6.12, 16.08], [-0.5, 6.02, 16.14], [-2.96, 4.58, 16.95], [-4.84, 4.47, 17.0], [-0.0, 1.0, 17.05], [2.16, 7.74, 17.07], [-0.31, 4.48, 18.91], [-2.47, 4.44, 18.93], [2.56, 7.75, 18.98], [-0.5, 0.86, 19.03], [-2.96, 6.2, 19.84], [-4.84, 6.1, 19.9], [-0.0, 2.63, 19.95], [-2.77, 2.59, 19.97], [-0.32, 6.1, 21.82], [-2.49, 6.05, 21.83], [-2.4, 2.6, 21.89], [-0.52, 2.53, 21.96], [1.95, 7.87, 22.82], [0.07, 7.71, 22.8], [-0.07, 4.28, 22.9], [-2.79, 4.19, 22.93], [-0.14, 1.0, 24.74], [2.63, 7.73, 24.77], [-2.51, 4.18, 24.88], [-0.62, 4.15, 24.99], [-3.07, 2.58, 25.92], [0.12, 9.33, 25.35], [0.07, 5.95, 25.76], [-3.11, 5.79, 25.64], [1.93, 4.91, 46.0], [-3.11, 8.44, 46.44], [-5.97, 10.34, 46.13], [-1.32, 7.15, 45.83], [-2.6, 10.65, 45.73], [2.15, 7.34, 45.76], [4.26, 5.86, 45.14], [-0.75, 9.33, 45.09], [-5.83, 10.22, 43.69], [-0.88, 6.86, 43.6], [-3.77, 8.85, 43.15], [1.0, 5.52, 43.01], [-0.34, 9.05, 42.74], [-5.46, 12.52, 42.67], [-3.43, 11.19, 42.25], [1.53, 7.73, 42.2], [-3.47, 8.6, 40.71], [1.46, 5.23, 40.73], [-1.44, 7.22, 40.25], [-6.55, 10.72, 40.11], [1.99, 7.42, 39.9], [-3.12, 10.93, 39.77], [-1.09, 9.55, 39.31], [3.85, 6.13, 39.29], [-1.19, 7.04, 37.79], [-6.14, 10.45, 37.81], [0.83, 5.66, 37.33], [-4.27, 9.16, 37.19], [-5.6, 12.64, 36.98], [-0.85, 9.37, 36.85], [1.18, 7.99, 36.39], [-3.75, 11.35, 36.37], [1.08, 5.48, 34.87], [-3.86, 8.89, 34.88], [-6.76, 10.88, 34.41], [-2.0, 7.59, 34.27], [-3.33, 11.08, 34.06], [1.43, 7.81, 33.93], [3.45, 6.43, 33.47], [-1.47, 9.79, 33.45], [-6.55, 10.53, 31.99], [-1.52, 7.28, 32.0], [-4.42, 9.24, 31.61], [0.26, 5.98, 31.41], [-0.97, 9.52, 31.12], [3.58, 6.15, 31.04], [-4.64, 11.36, 30.45], [0.89, 8.07, 30.51], [-4.4, 9.1, 29.16], [0.55, 5.61, 27.85], [-1.86, 7.76, 28.81], [2.47, 4.19, 27.55], [1.6, 7.82, 28.19], [-3.7, 11.4, 28.29], [-2.72, 9.27, 27.31], [3.71, 6.55, 27.53], [-0.54, 1.52, 46.0], [-5.58, 5.05, 46.44], [-8.43, 6.94, 46.13], [-3.78, 3.76, 45.83], [-5.06, 7.26, 45.73], [-0.32, 3.95, 45.76], [1.79, 2.47, 45.14], [-3.22, 5.94, 45.09], [-8.3, 6.83, 43.69], [-3.35, 3.47, 43.6], [-6.24, 5.46, 43.15], [-1.47, 2.13, 43.01], [-2.8, 5.66, 42.74], [-7.93, 9.13, 42.67], [-5.89, 7.8, 42.25], [-0.94, 4.34, 42.2], [-5.93, 5.21, 40.71], [-1.01, 1.84, 40.73], [-3.91, 3.83, 40.25], [-9.01, 7.33, 40.11], [-0.48, 4.03, 39.9], [-5.59, 7.54, 39.77], [-3.56, 6.16, 39.31], [1.38, 2.74, 39.29], [-3.66, 3.65, 37.79], [-8.6, 7.06, 37.81], [-1.63, 2.27, 37.33], [-6.74, 5.76, 37.19], [-8.07, 9.25, 36.98], [-3.31, 5.98, 36.85], [-1.29, 4.6, 36.39], [-6.21, 7.96, 36.37], [-1.39, 2.09, 34.87], [-6.33, 5.5, 34.88], [-9.23, 7.49, 34.41], [-4.47, 4.2, 34.27], [-5.8, 7.69, 34.06], [-1.04, 4.41, 33.93], [0.99, 3.03, 33.47], [-3.94, 6.4, 33.45], [-9.06, 7.15, 31.99], [-4.01, 3.89, 31.96], [-6.96, 6.0, 31.51], [-2.15, 2.54, 31.47], [-3.49, 6.1, 31.11], [1.29, 2.86, 30.95], [-6.47, 8.21, 30.5], [-1.57, 4.75, 30.51], [-6.56, 5.76, 29.1], [-1.66, 2.14, 29.26], [-4.58, 4.48, 28.52], [0.35, 0.79, 28.82], [-1.4, 4.2, 28.22], [-6.2, 8.01, 28.02], [-3.0, 6.45, 27.38], [0.26, 2.71, 27.45]], "relaxed_positions_A": [[-5.37, 4.73, 7.48], [-2.42, 11.46, 7.32], [-2.27, 8.01, 7.8], [-0.53, 7.91, 7.43], [-7.93, 6.41, 8.25], [-4.9, 13.14, 8.28], [-0.01, 9.66, 8.31], [-2.77, 9.68, 8.41], [-5.26, 6.38, 10.25], [-7.41, 6.29, 10.28], [-2.37, 9.66, 10.33], [-0.5, 9.54, 10.34], [-2.96, 8.08, 11.14], [-4.86, 7.99, 11.21], [-4.94, 4.52, 11.25], [-2.78, 11.26, 11.3], [-0.31, 8.01, 13.11], [-2.47, 7.97, 13.14], [-2.38, 11.28, 13.18], [-5.43, 4.39, 13.24], [-2.96, 9.74, 14.05], [-4.84, 9.63, 14.11], [-4.94, 6.16, 14.15], [-7.71, 6.12, 14.18], [-0.31, 9.64, 16.01], [-2.47, 9.59, 16.03], [-7.31, 6.12, 16.08], [-5.43, 6.02, 16.14], [-2.96, 11.36, 16.95], [-4.84, 11.26, 17.0], [-0.0, 7.78, 17.05], [-2.77, 7.74, 17.07], [-5.24, 4.48, 18.91], [-2.47, 11.22, 18.93], [-2.38, 7.75, 18.98], [-0.5, 7.64, 19.03], [-7.9, 6.2, 19.84], [-4.84, 12.88, 19.9], [-0.0, 9.41, 19.95], [-2.77, 9.37, 19.97], [-5.25, 6.1, 21.77], [-7.4, 6.09, 21.83], [-2.37, 9.35, 21.85], [-0.48, 9.28, 21.94], [-2.98, 7.81, 22.71], [-4.85, 7.72, 22.74], [-4.96, 4.29, 22.83], [-2.77, 10.98, 22.77], [-0.45, 7.71, 24.67], [-2.62, 7.65, 24.74], [-2.41, 11.02, 24.68], [-5.47, 4.13, 24.82], [-3.09, 9.5, 25.49], [-4.89, 9.35, 25.35], [-5.26, 5.89, 25.93], [-7.65, 5.89, 25.47], [-5.37, 11.51, 7.48], [2.52, 4.68, 7.32], [-7.2, 8.01, 7.8], [-5.46, 7.91, 7.43], [1.93, 6.41, 8.25], [0.04, 6.36, 8.28], [-4.94, 9.66, 8.31], [-7.7, 9.68, 8.41], [4.61, 6.38, 10.25], [2.46, 6.29, 10.28], [-7.3, 9.66, 10.33], [-5.43, 9.54, 10.34], [-7.9, 8.08, 11.14], [0.08, 1.21, 11.21], [-4.94, 11.3, 11.25], [2.16, 4.48, 11.3], [-5.24, 8.01, 13.11], [-7.4, 7.97, 13.14], [2.56, 4.5, 13.18], [-5.43, 11.18, 13.24], [1.97, 2.95, 14.05], [0.09, 2.85, 14.11], [-4.94, 12.94, 14.15], [2.16, 6.12, 14.18], [-5.24, 9.64, 16.01], [-7.4, 9.59, 16.03], [2.56, 6.12, 16.08], [-5.43, 12.8, 16.14], [1.97, 4.58, 16.95], [0.09, 4.47, 17.0], [-4.94, 7.78, 17.05], [-7.71, 7.74, 17.07], [-5.24, 11.26, 18.91], [2.46, 4.44, 18.93], [-7.31, 7.75, 18.98], [-5.43, 7.64, 19.03], [1.97, 6.2, 19.84], [0.09, 6.1, 19.9], [-4.94, 9.41, 19.95], [-7.71, 9.37, 19.97], [-5.24, 12.92, 21.8], [2.44, 6.11, 21.83], [-7.3, 9.39, 21.83], [-5.41, 9.32, 21.93], [-7.87, 7.86, 22.69], [0.13, 0.97, 22.79], [-4.88, 11.1, 22.8], [2.11, 4.22, 22.69], [-5.27, 7.69, 24.62], [-7.42, 7.78, 24.71], [2.57, 4.31, 24.49], [-5.44, 11.04, 24.83], [-7.77, 9.67, 25.52], [0.26, 2.62, 25.64], [-4.75, 12.71, 25.88], [1.96, 5.83, 25.34], [-0.44, 4.73, 7.48], [-2.42, 4.68, 7.32], [2.67, 8.01, 7.8], [-0.53, 1.12, 7.43], [-3.0, 6.41, 8.25], [-4.9, 6.36, 8.28], [-0.01, 2.88, 8.31], [-2.77, 2.9, 8.41], [-0.33, 6.38, 10.25], [-2.48, 6.29, 10.28], [-2.37, 2.87, 10.33], [-0.5, 2.75, 10.34], [1.97, 8.08, 11.14], [0.08, 7.99, 11.21], [-0.01, 4.52, 11.25], [-2.78, 4.48, 11.3], [-0.31, 1.23, 13.11], [2.46, 7.97, 13.14], [-2.38, 4.5, 13.18], [-0.5, 4.39, 13.24], [-2.96, 2.95, 14.05], [0.09, 9.63, 14.11], [-0.0, 6.16, 14.15], [-2.77, 6.12, 14.18], [-0.31, 2.85, 16.01], [-2.47, 2.81, 16.03], [-2.38, 6.12, 16.08], [-0.5, 6.02, 16.14], [-2.96, 4.58, 16.95], [-4.84, 4.47, 17.0], [-0.0, 1.0, 17.05], [2.16, 7.74, 17.07], [-0.31, 4.48, 18.91], [-2.47, 4.44, 18.93], [2.56, 7.75, 18.98], [-0.5, 0.86, 19.03], [-2.96, 6.2, 19.84], [-4.84, 6.1, 19.9], [-0.0, 2.63, 19.95], [-2.77, 2.59, 19.97], [-0.32, 6.09, 21.82], [-2.49, 6.05, 21.84], [-2.39, 2.59, 21.9], [-0.51, 2.52, 21.95], [1.97, 7.86, 22.82], [0.09, 7.71, 22.81], [-0.06, 4.27, 22.92], [-2.81, 4.19, 22.92], [-0.16, 0.97, 24.74], [2.62, 7.69, 24.81], [-2.52, 4.16, 24.87], [-0.64, 4.12, 24.99], [-3.08, 2.56, 25.91], [0.1, 9.32, 25.36], [0.01, 5.94, 25.75], [-3.08, 5.77, 25.64], [1.94, 4.91, 46.06], [-3.1, 8.44, 46.5], [-5.96, 10.34, 46.19], [-1.31, 7.15, 45.88], [-2.59, 10.65, 45.79], [2.16, 7.34, 45.82], [4.27, 5.86, 45.2], [-0.74, 9.33, 45.15], [-5.82, 10.22, 43.74], [-0.87, 6.86, 43.65], [-3.77, 8.85, 43.2], [1.01, 5.52, 43.07], [-0.33, 9.05, 42.8], [-5.45, 12.52, 42.73], [-3.42, 11.19, 42.3], [1.54, 7.73, 42.25], [-3.46, 8.6, 40.76], [1.47, 5.23, 40.78], [-1.43, 7.22, 40.3], [-6.54, 10.72, 40.17], [2.0, 7.42, 39.96], [-3.11, 10.93, 39.82], [-1.09, 9.55, 39.37], [3.86, 6.13, 39.34], [-1.19, 7.04, 37.84], [-6.13, 10.45, 37.86], [0.84, 5.66, 37.38], [-4.26, 9.16, 37.25], [-5.6, 12.64, 37.04], [-0.84, 9.37, 36.9], [1.19, 7.99, 36.44], [-3.74, 11.35, 36.42], [1.09, 5.48, 34.92], [-3.86, 8.89, 34.94], [-6.75, 10.88, 34.46], [-1.99, 7.59, 34.33], [-3.32, 11.08, 34.12], [1.43, 7.81, 33.98], [3.46, 6.43, 33.52], [-1.46, 9.79, 33.5], [-6.55, 10.47, 32.02], [-1.52, 7.27, 32.06], [-4.4, 9.23, 31.64], [0.26, 5.97, 31.47], [-0.99, 9.54, 31.17], [3.58, 6.14, 31.09], [-4.68, 11.32, 30.44], [0.87, 8.07, 30.55], [-4.4, 9.12, 29.18], [0.53, 5.64, 27.83], [-1.9, 7.79, 28.89], [2.45, 4.23, 27.51], [1.49, 7.88, 28.23], [-3.68, 11.42, 28.3], [-2.73, 9.25, 27.31], [3.67, 6.55, 27.48], [-0.53, 1.52, 46.06], [-5.57, 5.05, 46.5], [-8.42, 6.94, 46.19], [-3.78, 3.76, 45.88], [-5.06, 7.26, 45.79], [-0.31, 3.95, 45.82], [1.8, 2.47, 45.2], [-3.21, 5.94, 45.15], [-8.29, 6.83, 43.74], [-3.34, 3.47, 43.65], [-6.23, 5.46, 43.2], [-1.46, 2.13, 43.07], [-2.8, 5.66, 42.8], [-7.92, 9.13, 42.73], [-5.88, 7.8, 42.3], [-0.93, 4.34, 42.25], [-5.93, 5.21, 40.76], [-1.0, 1.84, 40.78], [-3.9, 3.83, 40.3], [-9.0, 7.33, 40.17], [-0.47, 4.03, 39.96], [-5.58, 7.54, 39.82], [-3.55, 6.16, 39.37], [1.39, 2.74, 39.34], [-3.65, 3.65, 37.84], [-8.6, 7.06, 37.86], [-1.63, 2.27, 37.38], [-6.73, 5.76, 37.25], [-8.06, 9.25, 37.04], [-3.3, 5.98, 36.9], [-1.28, 4.6, 36.44], [-6.2, 7.96, 36.42], [-1.38, 2.09, 34.92], [-6.32, 5.5, 34.94], [-9.22, 7.49, 34.46], [-4.46, 4.2, 34.33], [-5.79, 7.69, 34.12], [-1.03, 4.42, 33.98], [0.99, 3.03, 33.52], [-3.93, 6.4, 33.5], [-9.09, 7.11, 32.06], [-4.0, 3.89, 32.01], [-6.96, 6.01, 31.55], [-2.15, 2.54, 31.5], [-3.5, 6.1, 31.16], [1.27, 2.83, 31.0], [-6.44, 8.21, 30.48], [-1.56, 4.76, 30.53], [-6.53, 5.79, 29.13], [-1.7, 2.13, 29.26], [-4.61, 4.42, 28.56], [0.29, 0.79, 28.83], [-1.43, 4.2, 28.23], [-6.18, 8.03, 27.98], [-2.88, 6.58, 27.3], [0.23, 2.7, 27.44]], "largest_force_eV_per_A": 0.079}, "notes_on_the_results": {"warnings": ["The joined cell has rearranged, moving an atom of Cu in LaCuOSe by 1.5 Å, and another search could end elsewhere."]}, "run_times": ["structure search with the learned potential PET-MAD and D3 (280 atoms): 820 s on 16 vCPUs (AMD EPYC).", "r²SCAN+rVV10 potentials and edges of a bulk crystal in our DFT code, 2 runs (8 atoms): 4 to 5 s each on 16 vCPUs (AMD EPYC).", "HSE06 band edges of a bulk crystal in our DFT code, 2 runs (8 atoms): 5 to 14 s each on 16 vCPUs (AMD EPYC, Intel Xeon).", "r²SCAN+rVV10 relaxation of a slab in our DFT code, 3 runs (112 to 280 atoms): 102 to 3,208 s each on 16 vCPUs (AMD EPYC, Intel Xeon).", "r²SCAN+rVV10 single point of a slab in our DFT code, 3 runs (112 to 280 atoms): 110 to 857 s each on 16 vCPUs (AMD EPYC)."]}